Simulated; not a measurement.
{"material": "Cmc2₁ SrBi₂Ta₂O₉(100) on I4/mcm AgAuF₄(100)", "family": "junctions of semiconductors and insulators", "design": {"substrate": "AgAuF4", "film": "SrBi2Ta2O9", "fit": 1}, "method": "One abrupt interface between two stoichiometric slabs in vacuum, at 0 K, with the film strained to the substrate. Indices are on the axes of each space group's standard setting. Each crystal was relaxed beforehand in r²SCAN+rVV10 in VASP. The learned potential PET-MAD ranked its faces and endings, and with D3 chose the arrangement, and but for magnetic metals and some other magnets set the film's thinning and inner displacements and each slab's far face, which DFT holds as they are. r²SCAN+rVV10 in our DFT code (PAW, 480 eV, dipole correction) relaxed up to 6 Å on each side of the interface, and the same atoms of each slab alone, for up to three pairs of endings. The values are those of the pair with the highest work of separation less the cost of its two cuts, which is the potential's less what the bare slabs gain in DFT. Band edges are those of the unstrained bulk crystals in HSE06, plus any spin–orbit shift from r²SCAN in VASP, lined up by the atoms' potentials in each slab's middle, and followed to the interface along any field there.", "check_against_measurements": {"summary": "The valence offsets were compared with published measurements on 103 pairs, whatever face was measured, and the conduction offsets on 40, many of them derived from measured gaps. They were 0.91 and 0.93 eV off (root mean square). Half of the valence offsets were within 0.38 eV, but 19 missed by over 1 eV, and the worst by 3.9 eV. Sorted afterwards, those with a face that is said to be made neutral by a partly filled plane, or with a warning of a field, did no better than predicting no change, and those with a gap of over 6 eV were about 1.2 eV off. The work and the dipole are unchecked. About a fifth of the library was added after this comparison: most of its magnets, ordered alloys and semimetals, every crystal of over 24 atoms, and those with Pr, Nd or a noble gas.", "properties": {"valence offset": {"bar": "missed, with a mean error in a change of 0.92 eV, against a bar of 0.35 and 1.76 for predicting no change", "least_change_taken_as_resolved": "0.95 eV"}, "conduction offset": {"bar": "missed, with a mean error in a change of 0.70 eV, against a bar of 0.35 and 1.42 for predicting no change", "least_change_taken_as_resolved": "0.95 eV"}}}, "known_limit": "Our DFT code often warns that a k-mesh, which is shifted off Γ, lacks the crystal's symmetry. For 107 bulk crystals with that warning, the HSE06 gaps were within 0.1 eV of VASP's. Its effect on the slabs is untested.", "warnings": ["Only those faces of SrBi₂Ta₂O₉ that have small cells were tried, so it may have one of lower energy.", "Nothing tests how far the two crystals would react in time, or whether this interface could be grown. Other faces, endings or oxygen contents can give very different values."], "caution": "Some of these results are doubtful; see the notes after them.", "substrate": {"formula": "AgAuF4", "space_group": "I4/mcm", "lattice_lengths_A": [5.623, 5.623, 10.803], "face": "(100)", "cells_in_the_ending": 1, "outer_planes_before_relaxing": "F₄, Ag₂Au₂ at 1.0 Å, F₄ at 2.0 Å, F₄ at 2.8 Å", "on_the_relaxed_bare_face": "each element's outermost atom lies at a depth of 0.0 Å for F, 0.9 Å for Au and 1.0 Å for Ag", "hse06_gap_eV": 2.3, "r2scan_rvv10_gap_without_spin_orbit_coupling_eV": 1.03, "spin_orbit_coupling_included": true, "bare_ionisation_energy_eV": 7.97, "bare_electron_affinity_eV": 5.67}, "film": {"formula": "SrBi2Ta2O9", "space_group": "Cmc2_1", "lattice_lengths_A": [24.755, 5.533, 5.518], "face": "(100)", "cells_in_the_ending": 1, "outer_planes_before_relaxing": "O₂, Bi₂ at 1.3 Å, O₂ at 2.3 Å (the cut goes through a plane of O₄, and leaves it partly filled, with O₂)", "on_the_relaxed_bare_face": "each element's outermost atom lies at a depth of 0.0 Å for O, 1.1 Å for Bi, 4.2 Å for Ta and 6.3 Å for Sr", "note": "The lattice lengths are the unstrained crystal's, and the bare levels the strained film's.", "hse06_gap_eV": 3.74, "r2scan_rvv10_gap_without_spin_orbit_coupling_eV": 2.9, "spin_orbit_coupling_included": true, "bare_ionisation_energy_eV": 8.58, "bare_electron_affinity_eV": 4.84}, "fit": "2 cells of SrBi₂Ta₂O₉(100) on 1 of AgAuF₄(100), with [010] along [010], in 60.7 Å² and 208 atoms; the film is strained by +1.6% and −2.1% in the plane and +0.4% along its normal", "values": {"valence_offset_eV": -0.41, "conduction_offset_eV": 1.03, "work_of_separation_J_per_m2": 1.11, "shortest_distance_across_A": 2.36, "interface_dipole_eV": 0.2, "alignment": "straddling (type I), with the lower conduction edge in AgAuF₄ and the higher valence edge in AgAuF₄"}, "standard_errors": {}, "definitions": {"valence_offset_eV": "The film's valence edge less the substrate's.", "conduction_offset_eV": "The film's conduction edge less the substrate's.", "work_of_separation_J_per_m2": "The energy to part the interface into two relaxed slabs, with the film still strained.", "shortest_distance_across_A": "The shortest distance between an atom of the substrate and one of the film.", "interface_dipole_eV": "How far joining raises the film's levels against the substrate's, from where a common vacuum level puts them."}, "search": ["the learned potential PET-MAD, with D3's dispersion, relaxed 32 placings, and has a work of separation of 1.11 J/m² for this one", "AgAuF₄ ends, before relaxing and in one cell of its face, in F₄, Ag₂Au₂ at 1.0 Å, F₄ at 2.0 Å, F₄ at 2.8 Å", "SrBi₂Ta₂O₉ ends, before relaxing and in one cell of its face, in O₂, Bi₂ at 1.3 Å, O₂ at 2.3 Å (the cut goes through a plane of O₄, and leaves it partly filled, with O₂)"], "other_endings": [], "bonding": "shortest distance across 2.36 Å (O–Ag, the film's atom first); contacts within 1.17 times their covalent radii and 0.7 Å of both atoms' shortest: O–Ag 6.6 per nm² at 2.36 Å", "structure": {"cell_A": [[5.623, 0.0, 0.0], [0.0, 10.803, 0.0], [0.0, 0.0, 61.44]], "symbols": "F F F F Ag Ag Au Au F F F F F F F F Ag Ag Au Au F F F F F F F F Ag Ag Au Au F F F F F F F F Ag Ag Au Au F F F F F F F F Ag Ag Au Au F F F F F F F F Ag Ag Au Au F F F F F F F F Ag Ag Au Au F F F F F F F F Ag Ag Au Au F F F F O O Bi Bi O O Ta Ta O O O O Sr Sr O O O O O O Ta Ta O O Bi Bi O O O O Bi Bi O O Ta Ta O O O O Sr Sr O O O O Ta Ta O O O O Bi Bi O O O O Bi Bi O O Ta Ta O O O O Sr Sr O O O O O O Ta Ta O O Bi Bi O O O O Bi Bi O O Ta Ta O O O O Sr Sr O O O O Ta Ta O O O O Bi Bi O O", "substrate_atoms": 96, "positions_from_the_learned_potential_A": [[1.2, 6.76, 6.93], [4.45, 9.42, 6.94], [1.19, 4.03, 6.94], [4.43, 1.35, 6.94], [2.81, 2.69, 7.91], [2.81, 8.1, 7.92], [0.16, 5.4, 7.83], [5.47, 10.8, 7.83], [4.7, 4.04, 8.74], [0.91, 1.36, 8.74], [4.72, 6.76, 8.74], [0.93, 9.44, 8.74], [3.75, 1.38, 9.79], [1.87, 4.01, 9.79], [3.76, 9.42, 9.79], [1.87, 6.78, 9.79], [0.0, 8.1, 10.7], [5.62, 2.7, 10.7], [2.78, 10.8, 10.76], [2.85, 5.4, 10.76], [1.8, 9.42, 11.73], [3.82, 6.78, 11.72], [1.8, 1.38, 11.72], [3.82, 4.02, 11.73], [0.98, 6.78, 12.63], [4.64, 9.42, 12.63], [0.98, 4.02, 12.63], [4.64, 1.38, 12.63], [2.81, 2.7, 13.61], [2.81, 8.1, 13.61], [5.62, 5.4, 13.61], [5.62, 0.0, 13.61], [4.64, 4.02, 14.59], [0.98, 1.38, 14.59], [4.64, 6.78, 14.59], [0.98, 9.42, 14.59], [3.79, 1.38, 15.44], [1.83, 4.02, 15.44], [3.79, 9.42, 15.44], [1.83, 6.78, 15.44], [5.62, 8.1, 16.42], [5.62, 2.7, 16.42], [2.81, 0.0, 16.42], [2.81, 5.4, 16.42], [1.83, 9.42, 17.4], [3.79, 6.78, 17.4], [1.83, 1.38, 17.4], [3.79, 4.02, 17.4], [0.98, 6.78, 18.25], [4.64, 9.42, 18.25], [0.98, 4.02, 18.25], [4.64, 1.38, 18.25], [2.81, 2.7, 19.23], [2.81, 8.1, 19.23], [5.62, 5.4, 19.23], [5.62, 0.0, 19.23], [4.64, 4.02, 20.22], [0.98, 1.38, 20.22], [4.64, 6.78, 20.22], [0.98, 9.42, 20.22], [3.79, 1.38, 21.06], [1.83, 4.02, 21.06], [3.79, 9.42, 21.06], [1.83, 6.78, 21.06], [5.62, 8.1, 22.04], [5.62, 2.7, 22.04], [2.81, 0.0, 22.04], [2.81, 5.4, 22.04], [1.83, 9.42, 23.03], [3.79, 6.78, 23.03], [1.83, 1.38, 23.03], [3.79, 4.02, 23.03], [0.99, 6.78, 23.93], [4.62, 9.41, 23.9], [0.99, 4.02, 23.94], [4.62, 1.39, 23.9], [2.82, 2.71, 24.89], [2.82, 8.09, 24.89], [0.06, 5.41, 24.97], [5.57, 0.0, 24.89], [4.78, 4.02, 26.0], [0.88, 1.4, 25.88], [4.79, 6.8, 26.0], [0.89, 9.42, 25.89], [3.51, 1.39, 26.65], [2.12, 4.06, 26.72], [3.51, 9.41, 26.66], [2.12, 6.76, 26.72], [0.16, 8.14, 27.75], [0.17, 2.68, 27.75], [3.61, 0.0, 28.0], [2.93, 5.41, 27.87], [3.9, 9.44, 29.42], [3.79, 6.75, 29.07], [3.9, 1.38, 29.41], [3.8, 4.08, 29.07], [4.27, 4.01, 54.51], [3.56, 6.72, 54.5], [4.88, 7.8, 53.4], [2.95, 5.1, 53.4], [4.69, 5.42, 52.09], [3.15, 2.72, 52.09], [5.29, 5.39, 50.3], [2.55, 2.69, 50.29], [1.06, 6.8, 50.36], [1.15, 4.1, 50.36], [3.95, 4.03, 49.82], [3.88, 6.73, 49.82], [2.49, 5.36, 48.22], [5.35, 2.66, 48.22], [2.26, 2.74, 48.22], [5.57, 5.43, 48.22], [3.84, 6.7, 46.51], [3.99, 4.0, 46.51], [1.22, 4.18, 46.11], [0.99, 6.88, 46.11], [2.53, 2.68, 46.11], [5.32, 5.39, 46.11], [2.87, 2.77, 44.26], [4.97, 5.45, 44.26], [2.74, 5.06, 43.27], [5.21, 7.77, 43.24], [1.2, 3.86, 42.05], [1.07, 6.57, 42.04], [3.88, 6.57, 41.97], [4.01, 3.86, 41.97], [2.4, 7.78, 40.77], [5.55, 5.06, 40.74], [2.16, 5.45, 39.75], [0.06, 2.78, 39.75], [2.51, 5.39, 37.9], [5.35, 2.68, 37.9], [3.81, 6.88, 37.91], [4.03, 4.18, 37.9], [1.18, 4.0, 37.5], [1.03, 6.7, 37.5], [5.31, 5.36, 35.79], [2.54, 2.66, 35.79], [5.07, 2.74, 35.8], [2.76, 5.43, 35.79], [1.08, 6.73, 34.16], [1.14, 4.03, 34.16], [5.35, 2.69, 33.69], [2.48, 5.4, 33.68], [3.95, 4.1, 33.66], [3.88, 6.79, 33.66], [0.22, 2.69, 31.88], [1.94, 5.4, 31.87], [0.01, 5.39, 30.67], [2.13, 8.06, 30.65], [1.01, 6.75, 29.49], [1.02, 4.04, 29.49], [4.27, 9.41, 54.51], [3.56, 1.31, 54.5], [4.88, 2.4, 53.4], [2.95, 10.5, 53.4], [4.69, 0.02, 52.09], [3.15, 8.13, 52.09], [5.29, 10.79, 50.3], [2.55, 8.09, 50.29], [1.06, 1.4, 50.36], [1.15, 9.5, 50.36], [3.95, 9.43, 49.82], [3.88, 1.33, 49.82], [2.49, 10.76, 48.22], [5.35, 8.06, 48.22], [2.26, 8.14, 48.22], [5.57, 0.03, 48.22], [3.84, 1.3, 46.51], [3.99, 9.4, 46.51], [1.22, 9.58, 46.11], [0.99, 1.48, 46.11], [2.53, 8.08, 46.11], [5.32, 10.79, 46.11], [2.87, 8.17, 44.26], [4.97, 0.05, 44.26], [2.74, 10.46, 43.27], [5.21, 2.37, 43.24], [1.2, 9.26, 42.05], [1.07, 1.17, 42.04], [3.88, 1.17, 41.97], [4.01, 9.26, 41.97], [2.4, 2.38, 40.77], [5.55, 10.46, 40.74], [2.16, 0.04, 39.75], [0.06, 8.18, 39.75], [2.51, 10.79, 37.9], [5.35, 8.08, 37.9], [3.81, 1.48, 37.91], [4.03, 9.58, 37.9], [1.18, 9.41, 37.5], [1.03, 1.3, 37.5], [5.31, 10.76, 35.79], [2.54, 8.06, 35.79], [5.07, 8.14, 35.8], [2.76, 0.03, 35.79], [1.08, 1.32, 34.15], [1.14, 9.43, 34.14], [5.35, 8.09, 33.69], [2.5, 10.8, 33.69], [3.96, 9.49, 33.69], [3.89, 1.39, 33.69], [0.22, 8.11, 31.88], [2.06, 10.8, 31.87], [0.16, 10.79, 30.71], [2.14, 2.73, 30.65], [1.14, 1.35, 29.47], [1.14, 9.44, 29.47]], "relaxed_positions_A": [[1.2, 6.76, 6.93], [4.45, 9.42, 6.94], [1.19, 4.03, 6.94], [4.43, 1.35, 6.94], [2.81, 2.69, 7.91], [2.81, 8.1, 7.92], [0.16, 5.4, 7.83], [5.47, 10.8, 7.83], [4.7, 4.04, 8.74], [0.91, 1.36, 8.74], [4.72, 6.76, 8.74], [0.93, 9.44, 8.74], [3.75, 1.38, 9.79], [1.87, 4.01, 9.79], [3.76, 9.42, 9.79], [1.87, 6.78, 9.79], [0.0, 8.1, 10.7], [5.62, 2.7, 10.7], [2.78, 10.8, 10.76], [2.85, 5.4, 10.76], [1.8, 9.42, 11.73], [3.82, 6.78, 11.72], [1.8, 1.38, 11.72], [3.82, 4.02, 11.73], [0.98, 6.78, 12.63], [4.64, 9.42, 12.63], [0.98, 4.02, 12.63], [4.64, 1.38, 12.63], [2.81, 2.7, 13.61], [2.81, 8.1, 13.61], [5.62, 5.4, 13.61], [5.62, 0.0, 13.61], [4.64, 4.02, 14.59], [0.98, 1.38, 14.59], [4.64, 6.78, 14.59], [0.98, 9.42, 14.59], [3.79, 1.38, 15.44], [1.83, 4.02, 15.44], [3.79, 9.42, 15.44], [1.83, 6.78, 15.44], [5.62, 8.1, 16.42], [5.62, 2.7, 16.42], [2.81, 0.0, 16.42], [2.81, 5.4, 16.42], [1.83, 9.42, 17.4], [3.79, 6.78, 17.4], [1.83, 1.38, 17.4], [3.79, 4.02, 17.4], [0.98, 6.78, 18.25], [4.64, 9.42, 18.25], [0.98, 4.02, 18.25], [4.64, 1.38, 18.25], [2.81, 2.7, 19.23], [2.81, 8.1, 19.23], [5.62, 5.4, 19.23], [5.62, 0.0, 19.23], [4.64, 4.02, 20.22], [0.98, 1.38, 20.22], [4.64, 6.78, 20.22], [0.98, 9.42, 20.22], [3.79, 1.38, 21.06], [1.83, 4.02, 21.06], [3.79, 9.42, 21.06], [1.83, 6.78, 21.06], [5.62, 8.1, 22.04], [5.62, 2.7, 22.04], [2.81, 0.0, 22.04], [2.81, 5.4, 22.04], [1.83, 9.42, 23.03], [3.79, 6.78, 23.03], [1.83, 1.38, 23.03], [3.79, 4.02, 23.03], [0.97, 6.78, 23.9], [4.62, 9.41, 23.87], [0.97, 4.02, 23.9], [4.62, 1.39, 23.87], [2.81, 2.71, 24.87], [2.81, 8.09, 24.87], [0.04, 5.4, 24.93], [5.57, -0.0, 24.87], [4.76, 4.0, 25.95], [0.88, 1.38, 25.87], [4.76, 6.8, 25.95], [0.88, 9.42, 25.87], [3.52, 1.39, 26.62], [2.03, 4.05, 26.66], [3.53, 9.4, 26.62], [2.02, 6.74, 26.66], [0.11, 8.14, 27.73], [0.11, 2.66, 27.73], [3.63, -0.0, 27.97], [2.88, 5.4, 27.78], [3.96, 9.42, 29.35], [3.8, 6.74, 28.9], [3.95, 1.38, 29.35], [3.81, 4.06, 28.9], [4.31, 4.02, 54.4], [3.6, 6.72, 54.4], [4.92, 7.81, 53.3], [3.0, 5.1, 53.3], [4.73, 5.43, 51.99], [3.19, 2.73, 51.98], [5.34, 5.39, 50.19], [2.59, 2.69, 50.19], [1.1, 6.81, 50.26], [1.19, 4.11, 50.26], [3.99, 4.04, 49.72], [3.93, 6.74, 49.72], [2.54, 5.36, 48.11], [5.4, 2.66, 48.11], [2.3, 2.74, 48.11], [5.61, 5.44, 48.11], [3.88, 6.7, 46.41], [4.03, 4.01, 46.41], [1.26, 4.18, 46.01], [1.04, 6.88, 46.0], [2.57, 2.69, 46.01], [5.36, 5.39, 46.01], [2.91, 2.77, 44.16], [5.01, 5.46, 44.16], [2.78, 5.07, 43.17], [5.26, 7.78, 43.14], [1.24, 3.86, 41.94], [1.11, 6.57, 41.94], [3.92, 6.57, 41.87], [4.05, 3.86, 41.86], [2.44, 7.78, 40.67], [5.59, 5.06, 40.63], [2.2, 5.45, 39.65], [0.1, 2.78, 39.64], [2.55, 5.39, 37.8], [5.39, 2.69, 37.8], [3.85, 6.88, 37.8], [4.07, 4.18, 37.79], [1.22, 4.01, 37.4], [1.07, 6.7, 37.4], [5.35, 5.36, 35.69], [2.58, 2.66, 35.69], [5.12, 2.74, 35.69], [2.8, 5.44, 35.69], [1.11, 6.73, 34.06], [1.18, 4.03, 34.05], [5.39, 2.7, 33.6], [2.52, 5.4, 33.6], [4.0, 4.12, 33.55], [3.9, 6.82, 33.55], [0.27, 2.7, 31.79], [1.96, 5.41, 31.78], [0.05, 5.39, 30.61], [2.17, 8.05, 30.57], [1.03, 6.76, 29.4], [1.04, 4.04, 29.4], [4.31, 9.42, 54.4], [3.6, 1.32, 54.4], [4.92, 2.4, 53.3], [3.0, 10.5, 53.3], [4.73, 0.03, 51.99], [3.19, 8.13, 51.98], [5.34, 10.79, 50.19], [2.59, 8.09, 50.19], [1.1, 1.41, 50.26], [1.19, 9.51, 50.26], [3.99, 9.44, 49.72], [3.93, 1.33, 49.72], [2.54, 10.76, 48.11], [5.4, 8.06, 48.11], [2.3, 8.14, 48.11], [5.61, 0.04, 48.11], [3.88, 1.3, 46.41], [4.03, 9.41, 46.41], [1.26, 9.59, 46.01], [1.04, 1.48, 46.0], [2.57, 8.09, 46.01], [5.36, 10.79, 46.01], [2.91, 8.17, 44.16], [5.01, 0.06, 44.16], [2.78, 10.47, 43.17], [5.26, 2.37, 43.14], [1.24, 9.26, 41.94], [1.11, 1.17, 41.94], [3.92, 1.17, 41.87], [4.05, 9.26, 41.86], [2.44, 2.38, 40.67], [5.59, 10.46, 40.63], [2.2, 0.05, 39.65], [0.1, 8.18, 39.64], [2.55, 10.79, 37.8], [5.39, 8.09, 37.8], [3.85, 1.48, 37.8], [4.07, 9.58, 37.79], [1.22, 9.41, 37.4], [1.07, 1.3, 37.4], [5.35, 10.76, 35.69], [2.58, 8.06, 35.69], [5.12, 8.14, 35.69], [2.8, 0.04, 35.69], [1.11, 1.32, 34.04], [1.19, 9.43, 34.04], [5.39, 8.1, 33.6], [2.54, 10.8, 33.61], [4.02, 9.52, 33.58], [3.91, 1.42, 33.58], [0.27, 8.12, 31.79], [2.11, 10.81, 31.77], [0.24, 10.8, 30.62], [2.17, 2.74, 30.57], [1.2, 1.36, 29.36], [1.21, 9.44, 29.36]], "largest_force_eV_per_A": 0.056}, "notes_on_the_results": {"warnings": ["SrBi₂Ta₂O₉'s bare levels, and so the dipole, are those of its partly filled plane, and may be far from a real surface's. So may the line-up, where the crystals hardly bond.", "The joined cell has rearranged, moving an atom of F in AgAuF₄ by 2.2 Å, and another search could end elsewhere."]}, "run_times": ["structure search with the learned potential PET-MAD and D3 (208 atoms): 693 s on 16 vCPUs (AMD EPYC).", "r²SCAN+rVV10 potentials and edges of a bulk crystal in our DFT code, 2 runs (12 to 28 atoms): 5 to 16 s each on 16 vCPUs (AMD EPYC).", "HSE06 band edges of a bulk crystal in our DFT code (12 atoms): 8 s on 16 vCPUs (AMD EPYC).", "HSE06 band edges of a bulk crystal in our DFT code (28 atoms): 33 s on 60 vCPUs (AMD EPYC).", "r²SCAN+rVV10 relaxation of a slab in our DFT code, 3 runs (96 to 208 atoms): 187 to 3,308 s each on 16 vCPUs (Intel Xeon).", "r²SCAN+rVV10 single point of a slab in our DFT code, 3 runs (96 to 208 atoms): 68 to 381 s each on 16 vCPUs (Intel Xeon)."]}